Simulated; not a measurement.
{"series": "Local modes of Na_Ga in wurtzite GaN, by charge", "what_changes": "the charge", "about": "These values are gathered from the members' own records, and the series may have further members that aren't given here. A pair of members is compared in the methods that have both. The methods disagree on it if two put it in opposite orders, each by more than any stated margin, and it's otherwise too close to tell if one is within that margin. Signs are counted likewise. A percentage is null where the mean size is within the margin. Agreement between methods doesn't show that they're right.", "quantities": [{"quantity": "the harmonic wavenumber of the highest local vibrational mode of the defect's light atoms and their neighbours, in cm⁻¹", "methods_and_checks": ["Plane-wave PAW DFT in VASP, by finite displacements, in cells of 64 to 224 sites. Each method relaxes the defect itself, on one fixed lattice. A mode counts as local only outside the host's phonon bands, so a defect with none may still vibrate faster than one whose mode lies in a gap between them. Another method's value is for the mode that is highest in r²SCAN, though it may not be that method's own highest. It's r²SCAN's value times their ratio, which may be from a smaller cell or fewer k-points. A small v is a vacancy. For modes of heavier atoms, r²SCAN passed a check against 45 measured lines in semiconductors, with none in an oxide. It found no mode for one. Its harmonic values of the rest were 2.0% off on average and 9% at worst, and its changes between defects in one host were 8% off, with the right sign in 269 of the 270 that were over 3%. HSE06 was about 2% off, and PBEsol and RPBE 3 to 4% too low."], "members": [{"member": "-2", "note": "In r²SCAN it lies 6% above the host's phonon bands, but so near them that the longest longitudinal optical waves, which the cell lacks, may reach it. It's mostly a motion of the atoms about the light ones.", "r²SCAN": 784.0, "HSE06": 787.0, "PBEsol": 761.0, "RPBE": 768.0}, {"member": "-1", "note": "In r²SCAN it lies 3% above the host's phonon bands, but so near them that the longest longitudinal optical waves, which the cell lacks, may reach it. It's mostly a motion of the atoms about the light ones. A small gap between its levels may soften it.", "r²SCAN": 765.0, "HSE06": 778.0, "RPBE": 742.0}, {"member": "0", "note": "In r²SCAN it lies in the gap between the host's phonon bands, from 342 to 538 cm⁻¹. The light atom with the largest share is Na (16%), which is nearest to N at 2.19 Å and N at 2.21 Å. A small gap between its levels may soften it.", "r²SCAN": 503.0, "HSE06": 511.0, "PBEsol": 474.0, "RPBE": 496.0}, {"member": "+1", "note": "In r²SCAN it lies in the gap between the host's phonon bands, from 342 to 538 cm⁻¹. The light atom with the largest share is Na (14%), which is nearest to N at 2.21 Å and N at 2.21 Å. Its spin is undecided.", "r²SCAN": 479.0, "HSE06": 469.0, "PBEsol": 462.0, "RPBE": 480.0}], "agreement": {"margin": 10.0, "all methods": {"on_each_member's_sign": {"agree": 4, "disagree": 0}, "on_each_pair's_order": {"agree": 5, "disagree": 0, "too_close_to_tell": 1}}, "HSE06 against r²SCAN": {"on_each_member's_sign": {"agree": 4, "disagree": 0}, "on_each_pair's_order": {"agree": 5, "disagree": 0, "too_close_to_tell": 1}, "mean_difference": 3.5, "mean_absolute_difference_as_percent_of_the_mean_size": 1.3, "mean_absolute_difference_in_changes_between_members_as_percent_of_their_mean_size": 6.3}, "RPBE against r²SCAN": {"on_each_member's_sign": {"agree": 4, "disagree": 0}, "on_each_pair's_order": {"agree": 6, "disagree": 0}, "mean_difference": -11.2, "mean_absolute_difference_as_percent_of_the_mean_size": 1.9, "mean_absolute_difference_in_changes_between_members_as_percent_of_their_mean_size": 6.9}, "PBEsol against r²SCAN": {"on_each_member's_sign": {"agree": 3, "disagree": 0}, "on_each_pair's_order": {"agree": 3, "disagree": 0}, "mean_difference": -23.0, "mean_absolute_difference_as_percent_of_the_mean_size": 3.9, "mean_absolute_difference_in_changes_between_members_as_percent_of_their_mean_size": 3.9}}}]}